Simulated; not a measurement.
{"series": "Wet etching of MoO₂(OH)–OMoO₂OH by HF₂⁻", "what_changes": "the number of explicit waters", "about": "These values are gathered from the members' own records, and the series may have further members that aren't given here. A pair of members is compared in the methods that have both. The methods disagree on it if two put it in opposite orders, each by more than any stated margin, and it's otherwise too close to tell if one is within that margin. Signs are counted likewise. A percentage is null where the mean size is within the margin. Agreement between methods doesn't show that they're right.", "quantities": [{"quantity": "the free-energy barrier at 25 °C, in kJ/mol, as the largest rise from the separate reactants, their complex or an intermediate", "methods_and_checks": ["Each cluster is a free molecule, whose name gives the bond that breaks after a dash, or as atoms 1 and 2 of its SMILES, and one step's rate isn't a film's etch rate. The functionals' values are def2-TZVPD single points by PySCF 2.15.1, in SMD water unless another continuum is named, on B3LYP-D4's structures, which a learned potential proposed, and with B3LYP-D4's vibrations. Any CCSD(T) is Psi4 1.11's DLPNO, with MP2's correction to the basis limit and ωB97M-V's solvation. The separate reactants are the cluster alone, and the etchant with its waters, each at 1 mol/L but for water, which is pure. Every method's barrier is along the path whose top is the lowest found by ωB97M-V, though it may start from a minimum beside that path, and every method's highest free energy is on that same path, which needn't be the lowest by the other methods. These calculations missed their check against measurements. ωB97M-V's barriers are 13 kJ/mol (17%) off on average for molecules in water, and order 49 of 53 clearly different pairs rightly, but its differences are about as far off as the measured ones are large. Against films' etch rates it's 27 kJ/mol (30%) off for Si, Ge and their compounds, and 44 (54%) too low for metals' oxides. It orders only 24 of 35 clear pairs of films rightly, and wrongly makes nitride faster than silica in dilute HF, and Ge slower than Si in H₂O₂.", "A metal starts with at most four neighbours here, fewer than it has in many solids, and so may react far more easily than its film. Its levels include its uptake of water, which is taken to be fast, so they aren't like for like with a nonmetal's. It can take up only the case's own few waters, which it shares with any second metal, so it may still have too few.", {"for": ["no further water molecules", "1 further water molecule"], "about": "The continuum alone hydrates a small ion too weakly, so with few waters the separate reactants lie too high, by tens of kJ/mol where there are none, and the levels above them are too low. The barrier can still be much higher, with so little water to carry a proton or hydrate the group that leaves."}], "members": [{"member": "no further water molecules", "note": "Binding first. Its record lists a doubt.", "ωB97M-V": 11.3, "PBE0-D3(BJ)": 20.5, "r²SCAN-D4": 12.5, "LC-ωPBE-D3(BJ)": 15.1, "ωB97M-V in C-PCM": 2.8}, {"member": "1 further water molecule", "note": "Binding first.", "ωB97M-V": 32.5, "PBE0-D3(BJ)": 26.5, "r²SCAN-D4": 23.4, "LC-ωPBE-D3(BJ)": 30.4, "ωB97M-V in C-PCM": 31.7}, {"member": "2 further water molecules", "note": "Binding first.", "ωB97M-V": 28.1, "PBE0-D3(BJ)": 27.7, "r²SCAN-D4": 28.4, "LC-ωPBE-D3(BJ)": 22.9, "ωB97M-V in C-PCM": 47.8}, {"member": "3 further water molecules", "note": "Binding first. Its record lists a doubt.", "ωB97M-V": 26.0, "PBE0-D3(BJ)": 28.8, "r²SCAN-D4": 29.2, "LC-ωPBE-D3(BJ)": 25.4, "ωB97M-V in C-PCM": 45.5}, {"member": "4 further water molecules", "note": "Binding first.", "ωB97M-V": 27.1, "PBE0-D3(BJ)": 27.5, "r²SCAN-D4": 28.0, "LC-ωPBE-D3(BJ)": 26.3, "ωB97M-V in C-PCM": 37.5}, {"member": "6 further water molecules", "note": "Binding first.", "ωB97M-V": 29.6, "PBE0-D3(BJ)": 30.6, "r²SCAN-D4": 36.4, "LC-ωPBE-D3(BJ)": 29.1, "ωB97M-V in C-PCM": 34.1}], "agreement": {"margin": 4.0, "all methods": {"on_each_member's_sign": {"agree": 5, "disagree": 0, "too_close_to_tell": 1}, "on_each_pair's_order": {"agree": 5, "disagree": 5, "too_close_to_tell": 5}}, "PBE0-D3(BJ) against ωB97M-V": {"on_each_member's_sign": {"agree": 6, "disagree": 0}, "on_each_pair's_order": {"agree": 5, "disagree": 0, "too_close_to_tell": 10}, "mean_difference": 1.17, "mean_absolute_difference_as_percent_of_the_mean_size": 12.8, "mean_absolute_difference_in_changes_between_members_as_percent_of_their_mean_size": 73.2}, "r²SCAN-D4 against ωB97M-V": {"on_each_member's_sign": {"agree": 6, "disagree": 0}, "on_each_pair's_order": {"agree": 5, "disagree": 3, "too_close_to_tell": 7}, "mean_difference": 0.55, "mean_absolute_difference_as_percent_of_the_mean_size": 13.9, "mean_absolute_difference_in_changes_between_members_as_percent_of_their_mean_size": 75.1}, "LC-ωPBE-D3(BJ) against ωB97M-V": {"on_each_member's_sign": {"agree": 6, "disagree": 0}, "on_each_pair's_order": {"agree": 8, "disagree": 0, "too_close_to_tell": 7}, "mean_difference": -0.9, "mean_absolute_difference_as_percent_of_the_mean_size": 8.4, "mean_absolute_difference_in_changes_between_members_as_percent_of_their_mean_size": 42.4}, "ωB97M-V in C-PCM against ωB97M-V": {"on_each_member's_sign": {"agree": 5, "disagree": 0, "too_close_to_tell": 1}, "on_each_pair's_order": {"agree": 5, "disagree": 3, "too_close_to_tell": 7}, "mean_difference": 7.47, "mean_absolute_difference_as_percent_of_the_mean_size": 41.0, "mean_absolute_difference_in_changes_between_members_as_percent_of_their_mean_size": 176.4}}}, {"quantity": "the path's highest free energy above the separate reactants at 25 °C, in kJ/mol", "methods_and_checks": ["Each cluster is a free molecule, whose name gives the bond that breaks after a dash, or as atoms 1 and 2 of its SMILES, and one step's rate isn't a film's etch rate. The functionals' values are def2-TZVPD single points by PySCF 2.15.1, in SMD water unless another continuum is named, on B3LYP-D4's structures, which a learned potential proposed, and with B3LYP-D4's vibrations. Any CCSD(T) is Psi4 1.11's DLPNO, with MP2's correction to the basis limit and ωB97M-V's solvation. The separate reactants are the cluster alone, and the etchant with its waters, each at 1 mol/L but for water, which is pure. Every method's barrier is along the path whose top is the lowest found by ωB97M-V, though it may start from a minimum beside that path, and every method's highest free energy is on that same path, which needn't be the lowest by the other methods. These calculations missed their check against measurements. ωB97M-V's barriers are 13 kJ/mol (17%) off on average for molecules in water, and order 49 of 53 clearly different pairs rightly, but its differences are about as far off as the measured ones are large. Against films' etch rates it's 27 kJ/mol (30%) off for Si, Ge and their compounds, and 44 (54%) too low for metals' oxides. It orders only 24 of 35 clear pairs of films rightly, and wrongly makes nitride faster than silica in dilute HF, and Ge slower than Si in H₂O₂.", "A metal starts with at most four neighbours here, fewer than it has in many solids, and so may react far more easily than its film. Its levels include its uptake of water, which is taken to be fast, so they aren't like for like with a nonmetal's. It can take up only the case's own few waters, which it shares with any second metal, so it may still have too few.", {"for": ["no further water molecules", "1 further water molecule"], "about": "The continuum alone hydrates a small ion too weakly, so with few waters the separate reactants lie too high, by tens of kJ/mol where there are none, and the levels above them are too low. The barrier can still be much higher, with so little water to carry a proton or hydrate the group that leaves."}], "members": [{"member": "no further water molecules", "ωB97M-V": -9.2, "PBE0-D3(BJ)": -7.2, "r²SCAN-D4": -21.7, "LC-ωPBE-D3(BJ)": -1.6, "ωB97M-V in C-PCM": -24.9}, {"member": "1 further water molecule", "ωB97M-V": 4.2, "PBE0-D3(BJ)": 0.0, "r²SCAN-D4": -14.4, "LC-ωPBE-D3(BJ)": 11.3, "ωB97M-V in C-PCM": -11.0}, {"member": "2 further water molecules", "ωB97M-V": -2.5, "PBE0-D3(BJ)": 8.8, "r²SCAN-D4": -13.9, "LC-ωPBE-D3(BJ)": 5.5, "ωB97M-V in C-PCM": -24.5}, {"member": "3 further water molecules", "PBE0-D3(BJ)": -1.6, "r²SCAN-D4": -18.3, "LC-ωPBE-D3(BJ)": 17.7, "ωB97M-V in C-PCM": 7.1}, {"member": "4 further water molecules", "ωB97M-V": 10.9, "PBE0-D3(BJ)": -6.6, "r²SCAN-D4": -16.5, "LC-ωPBE-D3(BJ)": 11.3, "ωB97M-V in C-PCM": -10.2}, {"member": "6 further water molecules", "ωB97M-V": -3.7, "PBE0-D3(BJ)": 1.1, "r²SCAN-D4": -16.3, "LC-ωPBE-D3(BJ)": -7.0, "ωB97M-V in C-PCM": -32.6}]}]}